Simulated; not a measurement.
{"material": "Fd-3m HfW₂(110) on Ia-3 Dy₂O₃(110)", "family": "metals on semiconductors and insulators", "design": {"substrate": "Dy2O3", "film": "HfW2", "fit": 1}, "method": "One abrupt interface between two stoichiometric slabs in vacuum, at 0 K, with the film strained to the substrate. Indices are on the axes of each space group's standard setting. Each crystal was relaxed beforehand in r²SCAN+rVV10 in VASP. The learned potential PET-MAD ranked its faces and endings, and with D3 chose the arrangement, and but for magnetic metals and some other magnets set the film's thinning and inner displacements and each slab's far face, which DFT holds as they are. r²SCAN+rVV10 in our DFT code (PAW, 480 eV, dipole correction) relaxed up to 6 Å on each side of the interface, and the same atoms of each slab alone, for up to three pairs of endings. The values are those of the pair with the highest work of separation less the cost of its two cuts, which is the potential's less what the bare slabs gain in DFT. Band edges are those of the unstrained bulk crystals in HSE06, plus any spin–orbit shift from r²SCAN in VASP, lined up by the atoms' potentials in each slab's middle, and followed to the interface along any field there.", "check_against_measurements": {"summary": "The barriers were compared with published measurements on 249 pairs, whatever face was measured and with a pair's two barriers related by its measured gap, and were 0.45 eV off for electrons and 0.53 for holes (root mean square), with the largest misses on wide gaps. Their differences between two substrates under one metal beat predicting none, though for electrons only narrowly without the gaps of over 5 eV, but those between two metals on one substrate didn't: they were 0.44 eV off against 0.38, though 70% of those measured at 0.2 eV or more had the right sign. The works were compared with those of 62 pairs, mostly from liquid drops on ceramics or glass and then raised by 28% (the median by which the solid metals' calculated surface energies exceed their liquids' measured surface tensions), and were 0.76 J/m² too high on average, most of all on nitrides, SiC and diamond, and their differences were worse than predicting none (1.04 against 0.54 J/m²). The dipole is unchecked. Where two metals' barriers were calculated to differ by 0.65 eV or more, the measured difference was typically a third of that, so a ranking of metals is the calculation's, and may not hold in real contacts. The 25 electron barriers that were calculated at 0.6 eV or less, with 1.5 eV or more for holes, were 0.5 eV too low on average. About a fifth of the library was added after this comparison: most of its magnets, ordered alloys and semimetals, every crystal of over 24 atoms, and those with Pr, Nd or a noble gas. Eleven electron barriers with those metals, seven of them Cr's, were then 0.77 eV off, or 0.43 without Cr on BN, which was 2.2 eV too low. Three more were stopped unfinished.", "properties": {"electron barrier": {"bar": "missed, with an error in a change of substrate of 0.63 eV, against a bar of 0.40 and 1.31 for predicting no change", "least_change_taken_as_resolved": "0.65 eV"}, "hole barrier": {"bar": "missed, with an error in a change of substrate of 0.80 eV, against a bar of 0.40 and 1.71 for predicting no change", "least_change_taken_as_resolved": "0.8 eV"}}, "failed": {"a barrier's change between two metals on one substrate": "an error of 0.44 eV, against a bar of 0.40 and 0.38 for predicting no change", "work of separation": "an error in a change of 1.04 J/m², against a bar of 0.45 and 0.54 for predicting no change"}}, "known_limit": "Against measurements of liquid metals on crystals with a gap, this method's works of separation did worse than predicting no change. They are those of ideal, clean faces, and can be many times the measured ones, above all on diamond, SiC and nitrides. Where our DFT code holds a lanthanide's 4f shell in the core, it uses pslibrary's PAW files with an added f projector. That projector was set by agreement with VASP, so a repeat in VASP isn't wholly independent.", "warnings": ["The 4f electrons of Dy are held in the core, as for a trivalent atom, by pslibrary's PAW files with an added f projector that was set by agreement with VASP.", "Only those faces of Dy₂O₃ that have small cells were tried, so it may have one of lower energy.", "Nothing tests how far the two crystals would react in time, or whether this interface could be grown. Other faces, endings or oxygen contents can give very different values."], "substrate": {"formula": "Dy2O3", "space_group": "Ia-3", "lattice_lengths_A": [10.57, 10.57, 10.57], "face": "(110)", "cells_in_the_ending": 1, "outer_planes_before_relaxing": "DyO₃, Dy₃O₂ at 0.4 Å, O at 0.6 Å, Dy₃O₃ at 2.1 Å", "on_the_relaxed_bare_face": "each element's outermost atom lies at a depth of 0.0 Å for O and 0.2 Å for Dy", "hse06_gap_eV": 5.49, "r2scan_rvv10_gap_without_spin_orbit_coupling_eV": 4.43, "spin_orbit_coupling_included": true, "bare_ionisation_energy_eV": 6.06, "bare_electron_affinity_eV": 0.57}, "film": {"formula": "HfW2", "space_group": "Fd-3m", "lattice_lengths_A": [7.558, 7.558, 7.558], "face": "(110)", "cells_in_the_ending": 1, "outer_planes_before_relaxing": "W₂, Hf₂W₂ at 1.3 Å, W₂ at 2.7 Å", "on_the_relaxed_bare_face": "each element's outermost atom lies at a depth of 0.0 Å for W and 1.2 Å for Hf", "note": "The lattice lengths are the unstrained crystal's, and the bare levels the strained film's.", "bare_work_function_eV": 3.71}, "fit": "2 cells of HfW₂(110) on 1 of Dy₂O₃(110), with [1-12] along [1-1-1], in 79.0 Å² and 160 atoms; the film is strained by −1.1% and −1.1% in the plane and +0.8% along its normal", "values": {"electron_barrier_eV": 1.32, "hole_barrier_eV": 4.17, "work_of_separation_J_per_m2": 2.45, "shortest_distance_across_A": 1.94, "interface_dipole_eV": 1.82}, "standard_errors": {"work_of_separation_J_per_m2": 0.04, "electron_barrier_eV": 0.11, "hole_barrier_eV": 0.11, "interface_dipole_eV": 0.01}, "definitions": {"electron_barrier_eV": "The substrate's conduction edge less the Fermi level.", "hole_barrier_eV": "The Fermi level less the substrate's valence edge.", "work_of_separation_J_per_m2": "The energy to part the interface into two relaxed slabs, with the film still strained.", "shortest_distance_across_A": "The shortest distance between an atom of the substrate and one of the film.", "interface_dipole_eV": "How far joining raises the film's levels against the substrate's, from where a common vacuum level puts them.", "standard_errors": "Rough allowances for tied endings, a field in a slab, charge in r²SCAN's bands or a semimetal's gap on the k-mesh. They aren't statistical, and leave out the method's own error."}, "search": ["the learned potential PET-MAD, with D3's dispersion, relaxed 64 placings of 6 pairs of endings, and has a work of separation of 2.39 J/m² for this one", "Dy₂O₃ ends, before relaxing and in one cell of its face, in DyO₃, Dy₃O₂ at 0.4 Å, O at 0.6 Å, Dy₃O₃ at 2.1 Å", "HfW₂ ends, before relaxing and in one cell of its face, in W₂, Hf₂W₂ at 1.3 Å, W₂ at 2.7 Å", "the potential has no spin, and was given Y in place of Dy"], "other_endings": ["in the same DFT with Dy₂O₃ ending in Dy₃O₃, DyO₃ at 0.4 Å, DyO₃ at 1.9 Å, Dy₃O₂ at 2.2 Å, which ranks 0.07 J/m² behind: electron barrier 1.54 eV, hole barrier 3.95 eV, dipole +1.81 eV and work of separation 2.38 J/m², with a bare ionisation energy of 5.86 eV for Dy₂O₃ and W–O nearest across (its joined cell's furthest atom, of O, moved 2.05 Å; less sure, for a rearranged joined cell)", "in the same DFT with Dy₂O₃ ending in Dy₃O₃, DyO₃ at 0.4 Å, DyO₃ at 1.9 Å, Dy₃O₂ at 2.2 Å and HfW₂ ending in Hf₂W₂, W₂ at 1.3 Å, Hf₂W₂ at 2.7 Å, which ranks 0.19 J/m² behind: electron barrier 0.88 eV, hole barrier 4.61 eV, dipole +3.06 eV and work of separation 2.24 J/m², with a bare ionisation energy of 5.86 eV for Dy₂O₃, a bare work function of 4.31 eV for HfW₂ and Hf–O nearest across (its joined cell's furthest atom, of Dy, moved 0.55 Å)", "another pair of endings ties with the first, in this ranking or in the potential's alone, so its values could have come first"], "bonding": "shortest distance across 1.94 Å (W–O, the film's atom first); contacts within 1.17 times their covalent radii and 0.7 Å of both atoms' shortest: W–O 6.3 per nm² at 1.94–2.18 Å, W–Dy 3.8 per nm² at 3.19–3.82 Å, Hf–Dy 1.3 per nm² at 3.70 Å", "structure": {"cell_A": [[9.154, 0.0, 0.0], [-3.051, 8.63, 0.0], [0.0, 0.0, 44.8]], "symbols": "Dy O O O Dy Dy O O O Dy O Dy O O Dy Dy O O Dy O Dy O O O Dy Dy O O O Dy O Dy O O Dy Dy O O Dy O Dy O O O Dy Dy O O O Dy O Dy O O Dy Dy O O Dy O Dy O O O Dy Dy O O O Dy O Dy O O Dy Dy O O Dy O Dy O O O Dy Dy O O O Dy O Dy O O Dy Dy O O Dy O Hf Hf W W W W Hf Hf W W W W Hf Hf W W W W Hf Hf W W W W Hf Hf W W W W Hf Hf W W W W Hf Hf W W W W Hf Hf W W W W Hf Hf W W W W Hf Hf W W W W", "substrate_atoms": 100, "positions_from_the_learned_potential_A": [[1.73, 5.12, 6.99], [5.41, 7.99, 6.96], [5.15, 0.82, 6.95], [3.92, 5.13, 7.03], [4.37, 2.92, 7.19], [-1.75, 7.25, 7.21], [6.48, 3.27, 7.34], [2.04, 3.06, 7.28], [-0.43, 5.51, 7.15], [7.3, 1.18, 7.37], [-0.76, 8.54, 8.58], [4.39, 6.59, 8.57], [2.03, 6.39, 8.7], [-0.49, 2.27, 8.86], [-1.5, 4.28, 8.83], [1.5, 8.61, 8.89], [6.59, 6.32, 8.98], [4.01, 2.17, 9.22], [1.68, 2.01, 9.18], [6.78, 0.09, 9.23], [-1.33, 7.39, 10.59], [6.59, 3.24, 10.64], [4.06, 5.6, 10.62], [-0.47, 5.25, 10.72], [1.72, 5.67, 10.82], [7.81, 1.36, 10.8], [2.05, 3.47, 10.89], [0.83, 7.83, 10.96], [0.85, 0.79, 10.98], [4.39, 3.39, 11.04], [3.9, 8.62, 12.35], [7.43, 4.45, 12.43], [-2.32, 6.71, 12.44], [3.78, 1.84, 12.59], [4.58, 6.47, 12.67], [1.53, 2.16, 12.67], [-0.73, 2.48, 12.76], [2.32, 6.24, 12.91], [1.72, 8.49, 12.91], [5.25, 4.32, 12.99], [7.82, 0.94, 14.3], [2.2, 3.51, 14.38], [-0.85, 5.11, 14.39], [1.0, 0.86, 14.47], [-1.72, 7.27, 14.54], [4.38, 2.96, 14.54], [0.47, 7.7, 14.62], [5.11, 7.37, 14.7], [5.63, 1.09, 14.71], [1.33, 5.53, 14.78], [5.38, 4.23, 16.09], [1.33, 2.3, 16.17], [8.16, 2.11, 16.18], [2.58, 6.61, 16.32], [4.58, 0.0, 16.41], [-1.53, 4.32, 16.41], [3.53, 2.02, 16.5], [-2.05, 6.52, 16.64], [4.77, 6.33, 16.65], [0.73, 4.4, 16.73], [4.77, 3.1, 18.04], [0.47, 7.54, 18.11], [1.0, 1.26, 18.12], [5.63, 0.93, 18.2], [7.82, 1.36, 18.28], [1.72, 5.67, 18.28], [5.11, 7.77, 18.36], [6.95, 3.52, 18.43], [3.9, 5.12, 18.44], [-1.72, 7.69, 18.52], [0.86, 4.33, 19.88], [4.37, 0.13, 19.92], [3.8, 2.4, 19.96], [6.83, 6.14, 20.09], [1.54, 2.16, 20.1], [4.58, 6.47, 20.13], [2.33, 6.8, 20.29], [8.43, 1.93, 20.39], [-1.32, 4.17, 20.37], [2.17, 0.0, 20.45], [1.74, 5.25, 21.81], [5.27, 7.82, 21.89], [5.24, 0.81, 21.94], [4.03, 5.2, 21.98], [4.39, 3.0, 22.03], [-1.69, 7.24, 22.02], [6.61, 3.4, 22.16], [2.03, 3.06, 22.15], [-0.43, 5.38, 22.24], [7.39, 1.21, 22.21], [-0.56, 8.55, 23.31], [4.39, 6.69, 23.64], [2.13, 6.4, 23.87], [-0.53, 2.19, 23.79], [-1.34, 4.26, 23.89], [4.59, 0.0, 23.98], [6.51, 6.13, 23.95], [3.89, 2.22, 24.07], [1.61, 1.77, 23.87], [6.95, 0.19, 24.26], [1.23, 0.17, 37.76], [4.2, 7.78, 37.75], [7.29, 3.97, 37.85], [-0.33, 6.13, 37.85], [6.53, 6.13, 36.66], [1.96, 6.13, 36.65], [-0.36, 4.53, 35.25], [-0.32, 7.73, 35.25], [5.76, 8.29, 35.25], [4.24, 6.13, 35.25], [1.95, 6.13, 33.88], [6.52, 6.13, 33.88], [1.19, 0.2, 32.55], [4.24, 7.75, 32.55], [7.29, 3.97, 32.55], [-0.34, 6.13, 32.55], [6.52, 6.13, 31.2], [1.95, 6.13, 31.2], [-0.34, 4.51, 29.81], [-0.34, 7.75, 29.82], [5.75, 8.3, 29.85], [4.24, 6.13, 29.88], [1.94, 6.1, 28.52], [6.55, 6.15, 28.55], [1.19, 0.24, 27.16], [4.18, 7.67, 27.18], [7.3, 3.94, 27.07], [-0.33, 6.11, 27.08], [6.49, 6.28, 25.92], [1.99, 5.98, 25.84], [4.28, 4.48, 37.76], [1.15, 3.46, 37.75], [1.19, 8.29, 37.85], [5.77, 1.81, 37.85], [3.48, 1.82, 36.66], [8.06, 1.81, 36.65], [5.74, 0.21, 35.25], [5.79, 3.42, 35.25], [2.71, 3.97, 35.25], [1.19, 1.81, 35.25], [8.06, 1.81, 33.88], [3.47, 1.82, 33.88], [4.24, 4.51, 32.55], [1.19, 3.43, 32.55], [1.18, 8.29, 32.55], [5.76, 1.81, 32.55], [3.47, 1.82, 31.2], [8.05, 1.81, 31.2], [5.76, 0.19, 29.83], [5.78, 3.43, 29.83], [2.71, 3.98, 29.87], [1.16, 1.82, 29.85], [8.07, 1.79, 28.44], [3.47, 1.83, 28.57], [4.29, 4.6, 27.21], [1.2, 3.41, 27.14], [1.18, 8.29, 27.14], [5.81, 1.8, 27.18], [3.6, 2.18, 25.99], [7.92, 1.42, 25.69]], "relaxed_positions_A": [[1.73, 5.12, 6.99], [5.41, 7.99, 6.96], [5.15, 0.82, 6.95], [3.92, 5.13, 7.03], [4.37, 2.92, 7.19], [-1.75, 7.25, 7.21], [6.48, 3.27, 7.34], [2.04, 3.06, 7.28], [-0.43, 5.51, 7.15], [7.3, 1.18, 7.37], [-0.76, 8.54, 8.58], [4.39, 6.59, 8.57], [2.03, 6.39, 8.7], [-0.49, 2.27, 8.86], [-1.5, 4.28, 8.83], [1.5, 8.61, 8.89], [6.59, 6.32, 8.98], [4.01, 2.17, 9.22], [1.68, 2.01, 9.18], [6.78, 0.09, 9.23], [-1.33, 7.39, 10.59], [6.59, 3.24, 10.64], [4.06, 5.6, 10.62], [-0.47, 5.25, 10.72], [1.72, 5.67, 10.82], [7.81, 1.36, 10.8], [2.05, 3.47, 10.89], [0.83, 7.83, 10.96], [0.85, 0.79, 10.98], [4.39, 3.39, 11.04], [3.9, 8.62, 12.35], [7.43, 4.45, 12.43], [-2.32, 6.71, 12.44], [3.78, 1.84, 12.59], [4.58, 6.47, 12.67], [1.53, 2.16, 12.67], [-0.73, 2.48, 12.76], [2.32, 6.24, 12.91], [1.72, 8.49, 12.91], [5.25, 4.32, 12.99], [7.82, 0.94, 14.3], [2.2, 3.51, 14.38], [-0.85, 5.11, 14.39], [1.0, 0.86, 14.47], [-1.72, 7.27, 14.54], [4.38, 2.96, 14.54], [0.47, 7.7, 14.62], [5.11, 7.37, 14.7], [5.63, 1.09, 14.71], [1.33, 5.53, 14.78], [5.38, 4.23, 16.09], [1.33, 2.3, 16.17], [8.16, 2.11, 16.18], [2.58, 6.61, 16.32], [4.58, 0.0, 16.41], [-1.53, 4.32, 16.41], [3.53, 2.02, 16.5], [-2.05, 6.52, 16.64], [4.77, 6.33, 16.65], [0.73, 4.4, 16.73], [4.77, 3.1, 18.04], [0.47, 7.54, 18.11], [1.0, 1.26, 18.12], [5.63, 0.93, 18.2], [7.82, 1.36, 18.28], [1.72, 5.67, 18.28], [5.11, 7.77, 18.36], [6.95, 3.52, 18.43], [3.9, 5.12, 18.44], [-1.72, 7.69, 18.52], [0.87, 4.33, 19.85], [4.36, 0.14, 19.93], [3.8, 2.4, 19.93], [6.84, 6.14, 20.06], [1.54, 2.16, 20.11], [4.59, 6.47, 20.14], [2.33, 6.8, 20.26], [8.44, 1.93, 20.36], [-1.31, 4.17, 20.39], [2.17, -0.0, 20.42], [1.75, 5.25, 21.81], [5.27, 7.81, 21.87], [5.23, 0.81, 21.9], [4.04, 5.2, 21.95], [4.39, 3.0, 22.03], [-1.68, 7.24, 22.02], [6.61, 3.4, 22.14], [2.04, 3.07, 22.13], [-0.43, 5.38, 22.21], [7.38, 1.2, 22.2], [-0.56, 8.57, 23.26], [4.39, 6.71, 23.63], [2.13, 6.39, 23.83], [-0.54, 2.19, 23.74], [-1.35, 4.26, 23.89], [4.58, -0.0, 23.99], [6.54, 6.17, 23.91], [3.91, 2.21, 24.03], [1.6, 1.78, 23.86], [6.95, 0.2, 24.2], [1.25, 0.18, 37.73], [4.22, 7.79, 37.73], [7.31, 3.99, 37.83], [-0.31, 6.14, 37.83], [6.55, 6.15, 36.63], [1.98, 6.14, 36.63], [-0.34, 4.54, 35.23], [-0.29, 7.75, 35.23], [5.79, 8.3, 35.22], [4.26, 6.14, 35.22], [1.98, 6.14, 33.85], [6.54, 6.15, 33.85], [1.21, 0.21, 32.52], [4.26, 7.76, 32.52], [7.31, 3.99, 32.52], [-0.32, 6.15, 32.52], [6.55, 6.15, 31.17], [1.97, 6.14, 31.17], [-0.31, 4.52, 29.8], [-0.33, 7.76, 29.81], [5.77, 8.31, 29.82], [4.25, 6.15, 29.84], [1.95, 6.14, 28.46], [6.56, 6.15, 28.49], [1.2, 0.25, 27.16], [4.21, 7.73, 27.18], [7.31, 3.96, 27.06], [-0.32, 6.15, 27.05], [6.54, 6.32, 25.88], [1.98, 5.96, 25.8], [4.31, 4.5, 37.73], [1.17, 3.48, 37.73], [1.21, 8.3, 37.83], [5.79, 1.83, 37.83], [3.5, 1.83, 36.63], [8.08, 1.83, 36.63], [5.76, 0.23, 35.23], [5.81, 3.43, 35.23], [2.74, 3.99, 35.22], [1.21, 1.83, 35.22], [8.08, 1.83, 33.85], [3.49, 1.83, 33.85], [4.26, 4.53, 32.52], [1.21, 3.45, 32.52], [1.21, 8.3, 32.52], [5.78, 1.83, 32.52], [3.5, 1.83, 31.17], [8.07, 1.83, 31.17], [5.79, 0.21, 29.82], [5.8, 3.45, 29.83], [2.73, 3.99, 29.84], [1.19, 1.84, 29.82], [8.09, 1.82, 28.42], [3.49, 1.84, 28.52], [4.28, 4.61, 27.22], [1.2, 3.45, 27.13], [1.19, 8.32, 27.14], [5.81, 1.82, 27.13], [3.6, 2.2, 25.95], [7.94, 1.47, 25.67]], "largest_force_eV_per_A": 0.071}, "run_times": ["structure search with the learned potential PET-MAD and D3 (160 atoms): 355 s on 16 vCPUs (AMD EPYC).", "r²SCAN+rVV10 potentials and edges of a bulk crystal in our DFT code (40 atoms): 9 s on 16 vCPUs (AMD EPYC).", "HSE06 band edges of a bulk crystal in our DFT code (40 atoms): 116 s on 60 vCPUs (AMD EPYC).", "r²SCAN+rVV10 relaxation of a slab in our DFT code, 7 runs (60 to 160 atoms): 63 to 1,427 s each on 16 vCPUs (AMD EPYC, Intel Xeon).", "r²SCAN+rVV10 single point of a slab in our DFT code, 7 runs (60 to 160 atoms): 51 to 1,242 s each on 16 vCPUs (AMD EPYC, Intel Xeon)."]}